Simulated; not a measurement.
{"series": "Core-level shifts of the host's atoms around a guest on a site of W next to a vacancy of W in bulk 2H-WS₂", "what_changes": "the guest and the charge, and with them at times the shape or the kind of site", "about": "These values are gathered from the members' own records, and the series may have further members that aren't given here. A pair of members is compared in the methods that have both. The methods disagree on it if two put it in opposite orders, each by more than any stated margin, and it's otherwise too close to tell if one is within that margin. Signs are counted likewise. A percentage is null where the mean size is within the margin. Agreement between methods doesn't show that they're right.", "quantities": [{"quantity": "the S 2p shift of any S that is bonded to H, or else of the defect's own S, or else of the one whose bonds it changes most, or if our count of bonds finds none, of the one within 5.5 Å that has the largest initial-state shift, against its own site in the perfect crystal (or, if it's on none, the mean of the sites), in eV", "methods_and_checks": ["Each is a ΔSCF shift in VASP, with a whole core hole, on r²SCAN's structure in a cell of 120 sites, and is positive for a higher binding energy. A small v is a vacancy. This method missed its lab check: r²SCAN's shifts of hosts' atoms were a mean 56% off those measured for the same bonds at surfaces, at interfaces and in films, mostly too large at charged defects and too small at neutral ones, and its shifts of guests were 89% off. That of Si–H in silicon had the wrong sign, and no metal's line was checked. In our tests on a few gas molecules, the frozen core of this PAW file for S made S 2p shifts about 6% larger than all-electron ΔSCF's in PySCF."], "members": [{"member": "Nb_W–v_W(-1)", "note": "The S is on or near a site of its own, 2.4 Å from the nearest part of the defect, and has 1 W at 2.36 Å and 1 Nb at 2.40 Å. With the hole the lowest empty level lies only 0.18 eV in PBEsol above the highest filled one, at this k-point. So some charge may have fallen towards that hole, or another final state may lie close by, and this shift is less sure.", "r²SCAN": -1.85, "HSE06": -1.92, "PBEsol": -1.77}, {"member": "Ta_W–v_W(-1)", "note": "The S is on or near a site of its own, 2.4 Å from the nearest part of the defect, and has 1 W at 2.37 Å and 1 Ta at 2.40 Å. With the hole the lowest empty level lies only 0.19 eV in PBEsol above the highest filled one, at this k-point. So some charge may have fallen towards that hole, or another final state may lie close by, and this shift is less sure.", "r²SCAN": -1.84, "HSE06": -1.91, "PBEsol": -1.76}], "agreement": {"margin": 0.1, "all methods": {"on_each_member's_sign": {"agree": 2, "disagree": 0}, "on_each_pair's_order": {"agree": 0, "disagree": 0, "too_close_to_tell": 1}}, "HSE06 against r²SCAN": {"on_each_member's_sign": {"agree": 2, "disagree": 0}, "on_each_pair's_order": {"agree": 0, "disagree": 0, "too_close_to_tell": 1}, "mean_difference": -0.07, "mean_absolute_difference_as_percent_of_the_mean_size": 3.8, "mean_absolute_difference_in_changes_between_members_as_percent_of_their_mean_size": null}, "PBEsol against r²SCAN": {"on_each_member's_sign": {"agree": 2, "disagree": 0}, "on_each_pair's_order": {"agree": 0, "disagree": 0, "too_close_to_tell": 1}, "mean_difference": 0.08, "mean_absolute_difference_as_percent_of_the_mean_size": 4.3, "mean_absolute_difference_in_changes_between_members_as_percent_of_their_mean_size": null}}}, {"quantity": "the W 4f shift of the defect's own W, or else of the one whose bonds it changes most, or if our count of bonds finds none, of the one within 5.5 Å that has the largest initial-state shift, against its own site in the perfect crystal (or, if it's on none, the mean of the sites), in eV", "methods_and_checks": ["Each is a ΔSCF shift in VASP, with a whole core hole, on r²SCAN's structure in a cell of 120 sites, and is positive for a higher binding energy. A small v is a vacancy. This method missed its lab check: r²SCAN's shifts of hosts' atoms were a mean 56% off those measured for the same bonds at surfaces, at interfaces and in films, mostly too large at charged defects and too small at neutral ones, and its shifts of guests were 89% off. That of Si–H in silicon had the wrong sign, and no metal's line was checked."], "members": [{"member": "Nb_W–v_W(-1)", "note": "The W is on or near a site of its own, 3.2 Å from the nearest part of the defect, and has 6 S at 2.39 to 2.40 Å. It was chosen for its initial-state shift.", "r²SCAN": -0.45, "HSE06": -0.46, "PBEsol": -0.44}, {"member": "Ta_W–v_W(-1)", "note": "The W is on or near a site of its own, 3.2 Å from the nearest part of the defect, and has 6 S at 2.40 to 2.41 Å. It was chosen for its initial-state shift.", "r²SCAN": -0.45, "HSE06": -0.46, "PBEsol": -0.43}], "agreement": {"margin": 0.1, "all methods": {"on_each_member's_sign": {"agree": 2, "disagree": 0}, "on_each_pair's_order": {"agree": 0, "disagree": 0, "too_close_to_tell": 1}}, "HSE06 against r²SCAN": {"on_each_member's_sign": {"agree": 2, "disagree": 0}, "on_each_pair's_order": {"agree": 0, "disagree": 0, "too_close_to_tell": 1}, "mean_difference": -0.01, "mean_absolute_difference_as_percent_of_the_mean_size": 2.2, "mean_absolute_difference_in_changes_between_members_as_percent_of_their_mean_size": null}, "PBEsol against r²SCAN": {"on_each_member's_sign": {"agree": 2, "disagree": 0}, "on_each_pair's_order": {"agree": 0, "disagree": 0, "too_close_to_tell": 1}, "mean_difference": 0.015, "mean_absolute_difference_as_percent_of_the_mean_size": 3.3, "mean_absolute_difference_in_changes_between_members_as_percent_of_their_mean_size": null}}}]}